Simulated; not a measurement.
{"material": "F-43m ScPtSb(110) on P4₂/mnm SnO₂(110)", "family": "junctions of semiconductors and insulators", "design": {"substrate": "SnO2", "film": "ScPtSb", "fit": 1}, "method": "One abrupt interface between two stoichiometric slabs in vacuum, at 0 K, with the film strained to the substrate. Indices are on the axes of each space group's standard setting. Each crystal was relaxed beforehand in r²SCAN+rVV10 in VASP. The learned potential PET-MAD ranked its faces and endings, and with D3 chose the arrangement, and but for magnetic metals and some other magnets set the film's thinning and inner displacements and each slab's far face, which DFT holds as they are. r²SCAN+rVV10 in our DFT code (PAW, 480 eV, dipole correction) relaxed up to 6 Å on each side of the interface, and the same atoms of each slab alone, for up to three pairs of endings. The values are those of the pair with the highest work of separation less the cost of its two cuts, which is the potential's less what the bare slabs gain in DFT. Band edges are those of the unstrained bulk crystals in HSE06, plus any spin–orbit shift from r²SCAN in VASP, lined up by the atoms' potentials in each slab's middle, and followed to the interface along any field there.", "check_against_measurements": {"summary": "The valence offsets were compared with published measurements on 103 pairs, whatever face was measured, and the conduction offsets on 40, many of them derived from measured gaps. They were 0.91 and 0.93 eV off (root mean square). Half of the valence offsets were within 0.38 eV, but 19 missed by over 1 eV, and the worst by 3.9 eV. Sorted afterwards, those with a face that is said to be made neutral by a partly filled plane, or with a warning of a field, did no better than predicting no change, and those with a gap of over 6 eV were about 1.2 eV off. The work and the dipole are unchecked. About a fifth of the library was added after this comparison: most of its magnets, ordered alloys and semimetals, every crystal of over 24 atoms, and those with Pr, Nd or a noble gas.", "properties": {"valence offset": {"bar": "missed, with a mean error in a change of 0.92 eV, against a bar of 0.35 and 1.76 for predicting no change", "least_change_taken_as_resolved": "0.95 eV"}, "conduction offset": {"bar": "missed, with a mean error in a change of 0.70 eV, against a bar of 0.35 and 1.42 for predicting no change", "least_change_taken_as_resolved": "0.95 eV"}}}, "known_limit": "Our DFT code often warns that a k-mesh, which is shifted off Γ, lacks the crystal's symmetry. For 107 bulk crystals with that warning, the HSE06 gaps were within 0.1 eV of VASP's. Its effect on the slabs is untested.", "warnings": ["Nothing tests how far the two crystals would react in time, or whether this interface could be grown. Other faces, endings or oxygen contents can give very different values."], "caution": "Some of these results are doubtful; see the notes after them.", "substrate": {"formula": "SnO2", "space_group": "P4_2/mnm", "lattice_lengths_A": [4.752, 4.752, 3.205], "face": "(110)", "cells_in_the_ending": 1, "outer_planes_before_relaxing": "O, Sn₂O₂ at 1.3 Å, O at 2.6 Å", "on_the_relaxed_bare_face": "each element's outermost atom lies at a depth of 0.0 Å for O and 1.2 Å for Sn", "hse06_gap_eV": 2.85, "r2scan_rvv10_gap_without_spin_orbit_coupling_eV": 1.75, "spin_orbit_coupling_included": true, "bare_ionisation_energy_eV": 9.12, "bare_electron_affinity_eV": 6.27}, "film": {"formula": "ScPtSb", "space_group": "F-43m", "lattice_lengths_A": [6.338, 6.338, 6.338], "face": "(110)", "cells_in_the_ending": 1, "outer_planes_before_relaxing": "ScPtSb, ScPtSb at 2.2 Å", "on_the_relaxed_bare_face": "each element's outermost atom lies at a depth of 0.0 Å for Sb, 0.3 Å for Sc and 0.4 Å for Pt", "note": "The lattice lengths are the unstrained crystal's, and the bare levels the strained film's.", "hse06_gap_eV": 0.78, "r2scan_rvv10_gap_without_spin_orbit_coupling_eV": 0.75, "spin_orbit_coupling_included": true, "bare_ionisation_energy_eV": 4.02, "bare_electron_affinity_eV": 3.24}, "fit": "3 cells of ScPtSb(110) on 4 of SnO₂(110), with [001] along [001], in 86.1 Å² and 234 atoms; the film is strained by +1.1% and +0.0% in the plane and −0.4% along its normal", "values": {"valence_offset_eV": 3.62, "conduction_offset_eV": 1.54, "work_of_separation_J_per_m2": 1.53, "shortest_distance_across_A": 2.07, "interface_dipole_eV": -1.49, "alignment": "a broken gap (type III), with the lower conduction edge in SnO₂ and the higher valence edge in ScPtSb"}, "standard_errors": {"valence_offset_eV": 0.2, "conduction_offset_eV": 0.2, "interface_dipole_eV": 0.2}, "definitions": {"valence_offset_eV": "The film's valence edge less the substrate's.", "conduction_offset_eV": "The film's conduction edge less the substrate's.", "work_of_separation_J_per_m2": "The energy to part the interface into two relaxed slabs, with the film still strained.", "shortest_distance_across_A": "The shortest distance between an atom of the substrate and one of the film.", "interface_dipole_eV": "How far joining raises the film's levels against the substrate's, from where a common vacuum level puts them.", "standard_errors": "Rough allowances for tied endings, a field in a slab, charge in r²SCAN's bands or a semimetal's gap on the k-mesh. They aren't statistical, and leave out the method's own error."}, "search": ["the learned potential PET-MAD, with D3's dispersion, relaxed 32 placings, and has a work of separation of 1.50 J/m² for this one", "SnO₂ ends, before relaxing and in one cell of its face, in O, Sn₂O₂ at 1.3 Å, O at 2.6 Å", "ScPtSb ends, before relaxing and in one cell of its face, in ScPtSb, ScPtSb at 2.2 Å"], "other_endings": [], "bonding": "shortest distance across 2.07 Å (Sc–O, the film's atom first); contacts within 1.17 times their covalent radii and 0.7 Å of both atoms' shortest: Sc–O 7.0 per nm² at 2.07–2.39 Å, Pt–O 1.2 per nm² at 2.23 Å, Pt–Sn 1.2 per nm² at 2.73 Å, Sb–Sn 1.2 per nm² at 3.14 Å", "structure": {"cell_A": [[6.41, 0.0, 0.0], [0.0, 13.441, 0.0], [0.0, 0.0, 56.0]], "symbols": "O Sn Sn O O O O Sn Sn O O O O Sn Sn O O O O Sn Sn O O O O Sn Sn O O O O Sn Sn O O O O Sn Sn O O O O Sn Sn O O O O Sn Sn O O O O Sn Sn O O O O Sn Sn O O O O Sn Sn O O O O Sn Sn O O O O Sn Sn O O O O Sn Sn O O O O Sn Sn O O O O Sn Sn O O O O Sn Sn O O O O Sn Sn O O O O Sn Sn O O O O Sn Sn O O O O Sn Sn O O O O Sn Sn O O O O Sn Sn O O O Sc Pt Sb Sc Pt Sb Sc Pt Sb Sc Pt Sb Sc Pt Sb Sc Pt Sb Sc Pt Sb Sc Pt Sb Sc Pt Sb Sc Pt Sb Sc Pt Sb Sc Pt Sb Sc Pt Sb Sc Pt Sb Sc Pt Sb Sc Pt Sb Sc Pt Sb Sc Pt Sb Sc Pt Sb Sc Pt Sb Sc Pt Sb Sc Pt Sb Sc Pt Sb Sc Pt Sb Sc Pt Sb Sc Pt Sb Sc Pt Sb Sc Pt Sb Sc Pt Sb Sc Pt Sb", "substrate_atoms": 144, "positions_from_the_learned_potential_A": [[6.41, 6.72, 7.31], [6.41, 3.36, 8.75], [1.6, 6.72, 8.47], [1.6, 2.11, 8.48], [1.6, 4.6, 8.48], [0.0, 6.72, 9.92], [6.41, 3.36, 10.74], [6.41, 13.44, 11.97], [1.6, 3.36, 12.06], [1.6, 5.4, 12.02], [1.6, 1.31, 12.02], [0.0, 3.36, 13.31], [0.0, 0.0, 14.06], [0.0, 3.36, 15.37], [1.6, 0.0, 15.37], [1.6, 2.05, 15.37], [1.6, 4.67, 15.37], [0.0, 0.0, 16.68], [0.0, 3.36, 17.42], [0.0, 0.0, 18.73], [1.6, 3.36, 18.73], [1.6, 5.41, 18.73], [1.6, 1.31, 18.73], [0.0, 3.36, 20.04], [0.0, 0.0, 20.78], [6.4, 3.36, 22.06], [1.57, 13.43, 22.08], [1.6, 2.06, 22.16], [1.59, 4.66, 22.14], [0.01, 0.0, 23.52], [6.36, 3.39, 24.15], [6.4, 13.35, 25.71], [1.6, 3.45, 25.29], [1.57, 5.48, 25.97], [1.7, 1.3, 25.76], [0.11, 3.12, 26.7], [6.41, 0.0, 7.31], [6.41, 10.08, 8.75], [1.6, 13.44, 8.47], [1.6, 8.83, 8.48], [1.6, 11.32, 8.48], [0.0, 13.44, 9.92], [6.41, 10.08, 10.74], [6.41, 6.72, 11.97], [1.6, 10.08, 12.06], [1.6, 12.12, 12.02], [1.6, 8.03, 12.02], [0.0, 10.08, 13.31], [0.0, 6.72, 14.06], [0.0, 10.08, 15.37], [1.6, 6.72, 15.37], [1.6, 8.77, 15.37], [1.6, 11.39, 15.37], [0.0, 6.72, 16.68], [0.0, 10.08, 17.42], [0.0, 6.72, 18.73], [1.6, 10.08, 18.73], [1.6, 12.13, 18.73], [1.6, 8.03, 18.73], [0.0, 10.08, 20.04], [0.0, 6.72, 20.78], [6.4, 10.08, 22.04], [1.59, 6.72, 22.09], [1.61, 8.79, 22.17], [1.6, 11.37, 22.14], [0.01, 6.71, 23.49], [6.32, 10.09, 24.08], [6.38, 6.94, 25.62], [1.64, 10.07, 25.11], [1.69, 12.13, 25.39], [1.72, 8.03, 25.29], [0.2, 10.04, 26.6], [3.2, 6.72, 7.31], [3.2, 3.36, 8.75], [4.81, 6.72, 8.47], [4.81, 2.11, 8.48], [4.81, 4.6, 8.48], [3.21, 6.72, 9.92], [3.2, 3.36, 10.74], [3.2, 13.44, 11.97], [4.81, 3.36, 12.06], [4.81, 5.4, 12.02], [4.81, 1.31, 12.02], [3.2, 3.36, 13.31], [3.2, 0.0, 14.06], [3.2, 3.36, 15.37], [4.81, 0.0, 15.37], [4.81, 2.05, 15.37], [4.81, 4.67, 15.37], [3.2, 0.0, 16.68], [3.2, 3.36, 17.42], [3.2, 0.0, 18.73], [4.81, 3.36, 18.73], [4.81, 5.41, 18.73], [4.81, 1.31, 18.73], [3.2, 3.36, 20.04], [3.2, 0.0, 20.78], [3.21, 3.37, 22.04], [4.84, 0.01, 22.08], [4.8, 2.06, 22.12], [4.81, 4.66, 22.08], [3.2, 0.03, 23.33], [3.23, 3.44, 24.12], [3.22, 0.01, 25.29], [4.76, 3.33, 25.53], [4.86, 5.4, 25.48], [4.77, 1.3, 25.42], [3.0, 3.32, 26.79], [3.2, 0.0, 7.31], [3.2, 10.08, 8.75], [4.81, 13.44, 8.47], [4.81, 8.83, 8.48], [4.81, 11.32, 8.48], [3.21, 13.44, 9.92], [3.2, 10.08, 10.74], [3.2, 6.72, 11.97], [4.81, 10.08, 12.06], [4.81, 12.12, 12.02], [4.81, 8.03, 12.02], [3.2, 10.08, 13.31], [3.2, 6.72, 14.06], [3.2, 10.08, 15.37], [4.81, 6.72, 15.37], [4.81, 8.77, 15.37], [4.81, 11.39, 15.37], [3.2, 6.72, 16.68], [3.2, 10.08, 17.42], [3.2, 6.72, 18.73], [4.81, 10.08, 18.73], [4.81, 12.13, 18.73], [4.81, 8.03, 18.73], [3.2, 10.08, 20.04], [3.2, 6.72, 20.78], [3.22, 10.09, 22.02], [4.82, 6.71, 22.1], [4.8, 8.76, 22.08], [4.82, 11.4, 22.05], [3.2, 6.61, 23.41], [3.32, 10.15, 24.06], [3.24, 6.67, 25.42], [4.79, 10.11, 25.49], [4.71, 12.12, 25.53], [4.69, 8.1, 25.39], [3.03, 10.13, 26.75], [4.44, 8.23, 48.41], [2.85, 5.99, 48.32], [1.23, 8.23, 48.69], [1.3, 5.99, 46.3], [6.11, 8.22, 46.28], [4.55, 5.99, 46.27], [4.53, 8.22, 44.05], [2.93, 5.98, 44.05], [1.33, 8.22, 44.05], [1.32, 5.98, 41.82], [6.13, 8.22, 41.82], [4.53, 5.98, 41.82], [4.53, 8.22, 39.59], [2.93, 5.98, 39.59], [1.33, 8.22, 39.58], [1.32, 5.98, 37.35], [6.13, 8.22, 37.35], [4.53, 5.98, 37.35], [4.53, 8.22, 35.12], [2.93, 5.98, 35.12], [1.33, 8.22, 35.12], [1.3, 6.0, 32.9], [6.15, 8.23, 32.86], [4.52, 6.0, 32.9], [4.57, 8.16, 30.64], [2.88, 5.99, 30.66], [1.36, 8.25, 30.55], [1.41, 5.74, 28.22], [6.26, 7.92, 28.4], [4.43, 5.96, 28.42], [4.44, 12.71, 48.41], [2.85, 10.47, 48.32], [1.23, 12.71, 48.69], [1.3, 10.47, 46.3], [6.11, 12.7, 46.28], [4.55, 10.47, 46.27], [4.53, 12.7, 44.05], [2.93, 10.46, 44.05], [1.33, 12.7, 44.05], [1.32, 10.46, 41.82], [6.13, 12.7, 41.82], [4.53, 10.46, 41.82], [4.53, 12.7, 39.59], [2.93, 10.46, 39.59], [1.33, 12.7, 39.58], [1.32, 10.46, 37.35], [6.13, 12.7, 37.35], [4.53, 10.46, 37.35], [4.53, 12.7, 35.12], [2.93, 10.46, 35.12], [1.33, 12.7, 35.12], [1.33, 10.46, 32.86], [6.15, 12.69, 32.89], [4.53, 10.45, 32.89], [4.58, 12.75, 30.7], [2.96, 10.47, 30.63], [1.38, 12.71, 30.61], [1.56, 10.5, 28.1], [6.36, 12.91, 28.45], [4.97, 10.48, 28.89], [4.44, 3.75, 48.41], [2.85, 1.51, 48.32], [1.23, 3.75, 48.69], [1.3, 1.51, 46.3], [6.11, 3.74, 46.28], [4.55, 1.5, 46.27], [4.53, 3.74, 44.05], [2.93, 1.5, 44.05], [1.33, 3.74, 44.05], [1.32, 1.5, 41.82], [6.13, 3.74, 41.82], [4.53, 1.5, 41.82], [4.53, 3.74, 39.59], [2.93, 1.5, 39.59], [1.33, 3.74, 39.58], [1.32, 1.5, 37.35], [6.13, 3.74, 37.35], [4.53, 1.5, 37.35], [4.53, 3.74, 35.12], [2.93, 1.5, 35.12], [1.33, 3.74, 35.12], [1.3, 1.5, 32.92], [6.12, 3.75, 32.93], [4.52, 1.5, 32.91], [4.46, 3.76, 30.76], [2.89, 1.51, 30.71], [1.31, 3.73, 30.69], [1.53, 1.84, 27.91], [6.02, 3.75, 28.74], [4.53, 1.42, 28.58]], "relaxed_positions_A": [[6.41, 6.72, 7.31], [6.41, 3.36, 8.75], [1.6, 6.72, 8.47], [1.6, 2.11, 8.48], [1.6, 4.6, 8.48], [0.0, 6.72, 9.92], [6.41, 3.36, 10.74], [6.41, 13.44, 11.97], [1.6, 3.36, 12.06], [1.6, 5.4, 12.02], [1.6, 1.31, 12.02], [0.0, 3.36, 13.31], [0.0, 0.0, 14.06], [0.0, 3.36, 15.37], [1.6, 0.0, 15.37], [1.6, 2.05, 15.37], [1.6, 4.67, 15.37], [0.0, 0.0, 16.68], [0.0, 3.36, 17.42], [0.0, 0.0, 18.73], [1.6, 3.36, 18.73], [1.6, 5.41, 18.73], [1.6, 1.31, 18.73], [0.0, 3.36, 20.04], [0.0, 0.0, 20.78], [6.4, 3.36, 22.07], [1.58, 13.43, 22.1], [1.6, 2.06, 22.13], [1.6, 4.66, 22.11], [0.02, -0.01, 23.48], [6.36, 3.4, 24.13], [6.42, 13.36, 25.73], [1.59, 3.43, 25.29], [1.46, 5.47, 25.95], [1.68, 1.31, 25.68], [0.12, 3.08, 26.69], [6.41, 0.0, 7.31], [6.41, 10.08, 8.75], [1.6, 13.44, 8.47], [1.6, 8.83, 8.48], [1.6, 11.32, 8.48], [0.0, 13.44, 9.92], [6.41, 10.08, 10.74], [6.41, 6.72, 11.97], [1.6, 10.08, 12.06], [1.6, 12.12, 12.02], [1.6, 8.03, 12.02], [0.0, 10.08, 13.31], [0.0, 6.72, 14.06], [0.0, 10.08, 15.37], [1.6, 6.72, 15.37], [1.6, 8.77, 15.37], [1.6, 11.39, 15.37], [0.0, 6.72, 16.68], [0.0, 10.08, 17.42], [0.0, 6.72, 18.73], [1.6, 10.08, 18.73], [1.6, 12.13, 18.73], [1.6, 8.03, 18.73], [0.0, 10.08, 20.04], [0.0, 6.72, 20.78], [6.4, 10.08, 22.06], [1.61, 6.72, 22.09], [1.61, 8.77, 22.14], [1.61, 11.37, 22.13], [0.01, 6.7, 23.42], [6.33, 10.07, 24.09], [6.37, 6.85, 25.45], [1.63, 10.05, 25.16], [1.68, 12.11, 25.39], [1.66, 8.01, 25.35], [0.2, 10.01, 26.64], [3.2, 6.72, 7.31], [3.2, 3.36, 8.75], [4.81, 6.72, 8.47], [4.81, 2.11, 8.48], [4.81, 4.6, 8.48], [3.21, 6.72, 9.92], [3.2, 3.36, 10.74], [3.2, 13.44, 11.97], [4.81, 3.36, 12.06], [4.81, 5.4, 12.02], [4.81, 1.31, 12.02], [3.2, 3.36, 13.31], [3.2, 0.0, 14.06], [3.2, 3.36, 15.37], [4.81, 0.0, 15.37], [4.81, 2.05, 15.37], [4.81, 4.67, 15.37], [3.2, 0.0, 16.68], [3.2, 3.36, 17.42], [3.2, 0.0, 18.73], [4.81, 3.36, 18.73], [4.81, 5.41, 18.73], [4.81, 1.31, 18.73], [3.2, 3.36, 20.04], [3.2, 0.0, 20.78], [3.21, 3.36, 22.06], [4.83, 0.0, 22.11], [4.81, 2.05, 22.09], [4.81, 4.67, 22.05], [3.2, 0.03, 23.36], [3.23, 3.44, 24.11], [3.22, 0.01, 25.35], [4.76, 3.32, 25.56], [4.87, 5.37, 25.43], [4.79, 1.29, 25.36], [3.0, 3.35, 26.75], [3.2, 0.0, 7.31], [3.2, 10.08, 8.75], [4.81, 13.44, 8.47], [4.81, 8.83, 8.48], [4.81, 11.32, 8.48], [3.21, 13.44, 9.92], [3.2, 10.08, 10.74], [3.2, 6.72, 11.97], [4.81, 10.08, 12.06], [4.81, 12.12, 12.02], [4.81, 8.03, 12.02], [3.2, 10.08, 13.31], [3.2, 6.72, 14.06], [3.2, 10.08, 15.37], [4.81, 6.72, 15.37], [4.81, 8.77, 15.37], [4.81, 11.39, 15.37], [3.2, 6.72, 16.68], [3.2, 10.08, 17.42], [3.2, 6.72, 18.73], [4.81, 10.08, 18.73], [4.81, 12.13, 18.73], [4.81, 8.03, 18.73], [3.2, 10.08, 20.04], [3.2, 6.72, 20.78], [3.22, 10.08, 22.05], [4.8, 6.7, 22.1], [4.81, 8.75, 22.06], [4.81, 11.39, 22.05], [3.19, 6.63, 23.45], [3.31, 10.07, 24.08], [3.23, 6.67, 25.54], [4.79, 10.1, 25.54], [4.74, 12.11, 25.46], [4.74, 8.08, 25.43], [3.01, 10.15, 26.78], [4.39, 8.35, 48.41], [2.79, 6.1, 48.32], [1.17, 8.34, 48.69], [1.24, 6.1, 46.3], [6.06, 8.34, 46.28], [4.49, 6.1, 46.27], [4.47, 8.34, 44.05], [2.87, 6.1, 44.05], [1.27, 8.34, 44.05], [1.26, 6.1, 41.82], [6.07, 8.34, 41.82], [4.47, 6.1, 41.82], [4.47, 8.34, 39.59], [2.87, 6.1, 39.59], [1.27, 8.34, 39.59], [1.26, 6.1, 37.36], [6.07, 8.34, 37.36], [4.47, 6.1, 37.35], [4.47, 8.34, 35.12], [2.87, 6.1, 35.12], [1.27, 8.34, 35.12], [1.25, 6.1, 32.87], [6.09, 8.34, 32.88], [4.46, 6.11, 32.89], [4.49, 8.29, 30.66], [2.83, 6.09, 30.63], [1.32, 8.36, 30.6], [1.3, 5.94, 28.26], [6.12, 8.23, 28.51], [4.42, 6.13, 28.4], [4.39, 12.83, 48.41], [2.79, 10.58, 48.32], [1.17, 12.82, 48.69], [1.24, 10.58, 46.3], [6.06, 12.82, 46.28], [4.49, 10.58, 46.27], [4.47, 12.82, 44.05], [2.87, 10.58, 44.05], [1.27, 12.82, 44.05], [1.26, 10.58, 41.82], [6.07, 12.82, 41.82], [4.47, 10.58, 41.82], [4.47, 12.82, 39.59], [2.87, 10.58, 39.59], [1.27, 12.82, 39.59], [1.26, 10.58, 37.36], [6.07, 12.82, 37.36], [4.47, 10.58, 37.35], [4.47, 12.82, 35.12], [2.87, 10.58, 35.12], [1.27, 12.82, 35.12], [1.27, 10.58, 32.87], [6.09, 12.82, 32.91], [4.48, 10.58, 32.91], [4.49, 12.88, 30.72], [2.92, 10.59, 30.65], [1.31, 12.83, 30.63], [1.51, 10.61, 28.13], [6.29, 12.92, 28.41], [4.8, 10.63, 28.79], [4.39, 3.87, 48.41], [2.79, 1.62, 48.32], [1.17, 3.86, 48.69], [1.24, 1.62, 46.3], [6.06, 3.86, 46.28], [4.49, 1.62, 46.27], [4.47, 3.86, 44.05], [2.87, 1.62, 44.05], [1.27, 3.86, 44.05], [1.26, 1.62, 41.82], [6.07, 3.86, 41.82], [4.47, 1.62, 41.82], [4.47, 3.86, 39.59], [2.87, 1.62, 39.59], [1.27, 3.86, 39.59], [1.26, 1.62, 37.36], [6.07, 3.86, 37.36], [4.47, 1.62, 37.35], [4.47, 3.86, 35.12], [2.87, 1.62, 35.12], [1.27, 3.86, 35.12], [1.24, 1.62, 32.9], [6.06, 3.87, 32.93], [4.46, 1.62, 32.92], [4.43, 3.87, 30.7], [2.83, 1.64, 30.73], [1.25, 3.83, 30.68], [1.5, 1.89, 27.92], [6.0, 3.92, 28.69], [4.46, 1.49, 28.58]], "largest_force_eV_per_A": 0.047}, "notes_on_the_results": {"warnings": ["The slab of SnO₂ carries a field, by which its levels are put 0.22 eV lower at the interface than in its middle. The values are less sure for that.", "In r²SCAN's narrower gaps the two crystals' bands overlap, so charge that passes between them may make the offsets too small."]}, "run_times": ["structure search with the learned potential PET-MAD and D3 (234 atoms): 492 s on 16 vCPUs (AMD EPYC).", "r²SCAN+rVV10 potentials and edges of a bulk crystal in our DFT code, 2 runs (3 to 6 atoms): 5 to 6 s each on 16 vCPUs (AMD EPYC, Intel Xeon).", "HSE06 band edges of a bulk crystal in our DFT code, 2 runs (3 to 6 atoms): 5 to 10 s each on 16 vCPUs (AMD EPYC).", "r²SCAN+rVV10 relaxation of a slab in our DFT code, 4 runs (90 to 234 atoms): 176 to 3,620 s each on 16 vCPUs (AMD EPYC, Intel Xeon).", "r²SCAN+rVV10 single point of a slab in our DFT code, 3 runs (90 to 234 atoms): 116 to 415 s each on 16 vCPUs (AMD EPYC)."]}